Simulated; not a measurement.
{"subject": "Diffusion of Si along the Σ3 (112)[1-10] symmetric tilt boundary of Mo (bcc)", "series": ["Solutes and the host's own atoms diffusing along the Σ3 (112)[1-10] symmetric tilt boundary of Mo (bcc), in which the moving element changes", "Diffusion of Si along grain boundaries of Mo (bcc), in which the boundary changes", "Diffusion of Si along the Σ3 (112)[1-10] symmetric tilt boundary of metals, in which the host changes"], "method": "Plane-wave PAW r²SCAN, at a cutoff of 450 eV, with no spin–orbit coupling, zero-point energy, tunnelling or entropy. The periodic cell has 120 sites and one defect, 8.9 Å from its images. Its size is fixed, as are the atoms at its second boundary, 12.9 Å away. The perfect crystal's cell has 128 sites, and meshes that are about as dense. A learned potential proposed the defect's forms and the hops between them, some of several atoms at once, within about 4.5 Å of the boundary. An optimiser of ours then relaxed on r²SCAN's forces the forms that might be lowest, and the forms and saddles of the lowest routes, aiming at 0.03 eV/Å, on 6 k-points and with a Gaussian smearing of 0.25 eV. Those runs had no spin. It passed by those of the host's hops that the potential, corrected by the case's DFT results, put about 0.3 eV or more under their route's top. Hops in which atoms pass from site to site in a ring round the cell were left out. Each relaxed hop was traced from end to end, in steps that move no atom by more than about 1 Å, so a short one may have no points but its ends and its top. No frequencies were calculated. Each energy is a single point on 30 k-points, with a search for lower electronic states, extrapolated from a smearing of 0.15 eV. There the program solves a few k-points and interpolates to the rest, and the search's trials take a coarser mesh. The other methods are such single points on r²SCAN's deciding structures, on 30 k-points, scaled to their own volume of Mo: PBEsol (300 eV, lengths × 0.9932) and RPBE (300 eV, lengths × 1.008). Lengths, charges and moments are r²SCAN's. A route is a chain of hops that carries Si on without end, at least partly along the named direction, and its migration barrier is its highest point over that defect's lowest form. A guest and its vacancy or extra atom travel together, within about half the cell's width, so routes on which they part are left out. Each activation energy counts from the lowest state in its own cell, so where the boundary binds the mover it can have a higher one than the crystal and still carry more. An activation energy adds the cost of forming that defect from the lowest state of Si in the same cell, with the host's atoms taken from or given to the perfect crystal.", "known_errors": "In random cases without a gap, a second search, twice as hard and on another potential, changed the easiest direction's value by 0.03 eV on average (2% of the mean value), and by over 0.1 eV in 4 of 32, and the other direction's by 0.02 eV on average (1% of the mean value), and by over 0.1 eV in 3 of 32. In tests, mostly of metals' grain boundaries, a new search in a cell of about twice the area changed the easiest direction's value by 0.15 eV on average (8% of the mean value), and by over 0.1 eV in 7 of 12, and the other direction's by 0.13 eV on average (6% of the mean value), and by over 0.1 eV in 3 of 11. One ordered boundary or interface at 0 K isn't a real one, which is more disordered and has many routes.", "lab_check": "This sort missed its lab check, of activation energies in metals. Differences between guests in one metal were off by 0.41 eV, or 148% of their measured size. Differences between metals' self-diffusion were off by 0.50 eV, or 54% of their measured size. Most guests' measurements are of the triple product, which includes segregation, and were compared with the route's top over the guest in the perfect crystal. The median of three of our higher-energy boundaries stood for a polycrystal. Each was taken in its easiest direction, though a real polycrystal needs the harder ones too.", "clean_boundary": {"method": "r²SCAN", "crystal": "bcc", "sigma": 3, "disorientation_deg": 60.0, "energy_J_m2": 0.627, "excess_volume_A": 0.07, "work_of_separation_J_m2": 5.64, "roomiest_hole_radius_A": 1.95, "roomiest_hole_radius_in_the_bulk_A": 1.76, "repeat_in_coincidence_cells": 1, "found_by": "A search of 3,682 trials on interatomic potentials, ranked by the learned PET-MAD, varied the grains' slide, the boundary's number of atoms and its repeat, at the crystal's composition. r²SCAN relaxed the lowest candidates, and this is the lowest of those that ended soundly, or the simplest that ties with it."}, "doubts": ["Some of these results are doubtful; see the notes after them."], "in_the_perfect_crystal": [{"defect": "Si on a site", "searched": {"PET-MAD": {"starts": 5, "forms": 1}, "r²SCAN": {"forms": 1}}, "forms": [{"form": "A", "Si": {"neighbours_A": {"Mo": [2.73, 2.74, 2.74, 2.74, 2.74, 2.74, 2.74, 2.74, 3.11, 3.11, 3.11, 3.11, 3.11, 3.11]}, "next_atom_beyond_those_A": 4.46, "Voronoi_volume_A3": 15.6, "from_the_nearest_Mo_site_A": 0.0, "Bader_charge_e": -0.56}, "over_the_lowest_form_eV": {"r²SCAN": 0.0}}], "lowest_form_over_the_lowest_state_of_Si_here_eV": {"r²SCAN": 0.0, "PBEsol": 0.0, "RPBE": 0.0}}, {"defect": "Si in place of Mo, with one Mo vacancy", "searched": {"PET-MAD": {"starts": 25, "forms": 6, "paths": 15}, "r²SCAN": {"forms": 2, "paths": 2}}, "forms": [{"form": "A", "Si": {"neighbours_A": {"Mo": [2.7, 2.7, 2.7, 2.76, 2.76, 2.76, 2.83, 3.02, 3.02, 3.02, 3.18, 3.18, 3.18]}, "next_atom_beyond_those_A": 4.35, "Voronoi_volume_A3": 17.2, "from_the_nearest_Mo_site_A": 0.11, "Bader_charge_e": -0.55}, "emptiest_Mo_site_before_it_was_emptied": {"neighbours_A": {"Mo": [2.73, 2.73, 2.73, 2.73, 2.73, 2.73, 2.73, 2.73, 3.15, 3.15, 3.15, 3.15, 3.15, 3.15]}, "next_atom_beyond_those_A": 4.46, "Voronoi_volume_A3": 15.6}, "nearest_atom_to_that_site_now_A": 2.62, "Si_to_that_A": 2.62, "over_the_lowest_form_eV": {"r²SCAN": 0.0}}, {"form": "B", "Si": {"neighbours_A": {"Mo": [2.72, 2.72, 2.72, 2.72, 2.74, 2.74, 2.74, 2.74, 3.1, 3.1, 3.1, 3.1, 3.13]}, "next_atom_beyond_those_A": 4.42, "Voronoi_volume_A3": 15.8, "from_the_nearest_Mo_site_A": 0.01, "Bader_charge_e": -0.62}, "emptiest_Mo_site_before_it_was_emptied": {"neighbours_A": {"Mo": [2.73, 2.73, 2.73, 2.73, 2.73, 2.73, 2.73, 2.73, 3.15, 3.15, 3.15, 3.15, 3.15, 3.15]}, "next_atom_beyond_those_A": 4.46, "Voronoi_volume_A3": 15.6}, "nearest_atom_to_that_site_now_A": 2.71, "Si_to_that_A": 3.14, "over_the_lowest_form_eV": {"r²SCAN": 0.19}}], "lowest_form_over_the_lowest_state_of_Si_here_eV": {"r²SCAN": 2.87, "PBEsol": 2.83, "RPBE": 2.6}, "main_hops": [{"hop": 1, "between_forms": ["A", "A"], "atoms_that_move_A": [["Si", 2.51]], "Si_at_the_top": {"neighbours_A": {"Mo": [2.61, 2.61, 2.61, 2.61, 2.61, 2.61]}, "next_atom_beyond_those_A": 3.41, "Voronoi_volume_A3": 18.9, "Bader_charge_e": -0.37}, "top_over_its_two_ends_eV": {"r²SCAN": [0.58, 0.58]}, "top_over_the_lowest_form_eV": {"r²SCAN": 0.58}}, {"hop": 2, "between_forms": ["A", "B"], "atoms_that_move_A": [["Mo", 2.66]], "Mo_at_the_top": {"neighbours_A": {"Mo": [2.62, 2.62, 2.69, 2.72, 2.72], "Si": [2.66]}, "next_atom_beyond_those_A": 3.2, "Voronoi_volume_A3": 19.2, "Bader_charge_e": 0.17}, "top_over_its_two_ends_eV": {"r²SCAN": [1.37, 1.17]}, "top_over_the_lowest_form_eV": {"r²SCAN": 1.37}}], "lowest_route_in_any_direction": {"hops_in_a_repeat": 5, "repeat_A": 2.74, "highest_hop": 2, "migration_barrier_eV": {"r²SCAN": 1.37, "PBEsol": 1.24, "RPBE": 1.19}}}, {"defect": "Si as an interstitial, or on a site beside an interstitial Mo atom", "not_calculated": "The learned potential put this defect's forms, and any routes that it found, over 1 eV above another's."}], "at_the_boundary": [{"defect": "Si on a site", "searched": {"PET-MAD": {"starts": 20, "forms": 4}, "r²SCAN": {"forms": 2}}, "forms": [{"form": "A", "Si": {"height_A": 1.42, "neighbours_A": {"Mo": [2.65, 2.68, 2.68, 2.68, 2.72, 2.74, 2.79, 2.8, 3.01, 3.09, 3.09, 3.16, 3.16]}, "next_atom_beyond_those_A": 3.88, "Voronoi_volume_A3": 15.6, "from_the_nearest_Mo_site_A": 0.07, "Bader_charge_e": -0.58}, "over_the_lowest_form_eV": {"r²SCAN": 0.0}}], "lowest_form_over_the_lowest_state_of_Si_here_eV": {"r²SCAN": 0.0, "PBEsol": 0.0, "RPBE": 0.0}}, {"defect": "Si in place of Mo, with one Mo vacancy", "searched": {"PET-MAD": {"starts": 111, "forms": 87, "paths": 227}, "r²SCAN": {"forms": 12, "paths": 10, "further_tops_looked_at": 1}}, "forms": [{"form": "A", "Si": {"height_A": 1.4, "neighbours_A": {"Mo": [2.61, 2.65, 2.73, 2.73, 2.74, 2.74, 2.85, 2.98, 2.98, 3.1, 3.25, 3.26]}, "next_atom_beyond_those_A": 3.72, "Voronoi_volume_A3": 17.3, "from_the_nearest_Mo_site_A": 0.13, "Bader_charge_e": -0.53}, "emptiest_Mo_site_before_it_was_emptied": {"height_A": 1.36, "neighbours_A": {"Mo": [2.69, 2.71, 2.71, 2.72, 2.73, 2.73, 2.77, 2.77, 3.13, 3.14, 3.14, 3.17, 3.17]}, "next_atom_beyond_those_A": 3.85, "Voronoi_volume_A3": 15.9}, "nearest_atom_to_that_site_now_A": 2.59, "Si_to_that_A": 2.6, "over_the_lowest_form_eV": {"r²SCAN": 0.0}}, {"form": "B", "Si": {"height_A": 1.39, "neighbours_A": {"Mo": [2.64, 2.64, 2.65, 2.73, 2.81, 2.82, 2.89, 2.89, 3.02, 3.03, 3.22, 3.23]}, "next_atom_beyond_those_A": 3.65, "Voronoi_volume_A3": 17.2, "from_the_nearest_Mo_site_A": 0.21, "Bader_charge_e": -0.55}, "emptiest_Mo_site_before_it_was_emptied": {"height_A": 1.36, "neighbours_A": {"Mo": [2.69, 2.71, 2.71, 2.72, 2.73, 2.73, 2.77, 2.77, 3.13, 3.14, 3.14, 3.17, 3.17]}, "next_atom_beyond_those_A": 3.85, "Voronoi_volume_A3": 15.9}, "nearest_atom_to_that_site_now_A": 2.52, "Si_to_that_A": 2.52, "over_the_lowest_form_eV": {"r²SCAN": 0.06}}, {"form": "C", "Si": {"height_A": 1.37, "neighbours_A": {"Mo": [2.64, 2.68, 2.68, 2.69, 2.7, 2.79, 2.79, 2.8, 2.99, 3.07, 3.08, 3.13, 3.14]}, "next_atom_beyond_those_A": 3.95, "Voronoi_volume_A3": 15.5, "from_the_nearest_Mo_site_A": 0.1, "Bader_charge_e": -0.61}, "emptiest_Mo_site_before_it_was_emptied": {"height_A": 1.36, "neighbours_A": {"Mo": [2.69, 2.71, 2.71, 2.72, 2.73, 2.73, 2.77, 2.77, 3.13, 3.14, 3.14, 3.17, 3.17]}, "next_atom_beyond_those_A": 3.85, "Voronoi_volume_A3": 15.9}, "nearest_atom_to_that_site_now_A": 2.57, "Si_to_that_A": 3.79, "over_the_lowest_form_eV": {"r²SCAN": 0.13}}, {"form": "D", "Si": {"height_A": 2.57, "neighbours_A": {"Mo": [2.71, 2.72, 2.72, 2.73, 2.73, 2.76, 2.82, 3.0, 3.03, 3.08, 3.15, 3.16, 3.17]}, "next_atom_beyond_those_A": 4.33, "Voronoi_volume_A3": 17.1, "from_the_nearest_Mo_site_A": 0.1, "Bader_charge_e": -0.57}, "emptiest_Mo_site_before_it_was_emptied": {"height_A": 1.36, "neighbours_A": {"Mo": [2.69, 2.71, 2.71, 2.72, 2.73, 2.73, 2.77, 2.77, 3.13, 3.14, 3.14, 3.17, 3.17]}, "next_atom_beyond_those_A": 3.85, "Voronoi_volume_A3": 15.9}, "nearest_atom_to_that_site_now_A": 2.56, "Si_to_that_A": 2.61, "over_the_lowest_form_eV": {"r²SCAN": 0.25}}, {"form": "E", "Si": {"height_A": 1.48, "neighbours_A": {"Mo": [2.63, 2.67, 2.72, 2.75, 2.75, 2.78, 2.9, 2.95, 2.98, 2.98, 3.23, 3.24]}, "next_atom_beyond_those_A": 3.84, "Voronoi_volume_A3": 17.3, "from_the_nearest_Mo_site_A": 0.22, "Bader_charge_e": -0.57}, "emptiest_Mo_site_before_it_was_emptied": {"height_A": 2.61, "neighbours_A": {"Mo": [2.71, 2.71, 2.72, 2.73, 2.73, 2.73, 2.73, 2.76, 3.14, 3.14, 3.14, 3.14, 3.15, 3.19]}, "next_atom_beyond_those_A": 4.44, "Voronoi_volume_A3": 15.6}, "nearest_atom_to_that_site_now_A": 2.5, "Si_to_that_A": 2.5, "over_the_lowest_form_eV": {"r²SCAN": 0.34}}, {"form": "F", "Si": {"height_A": 1.33, "neighbours_A": {"Mo": [2.7, 2.7, 2.72, 2.73, 2.74, 2.75, 2.75, 3.08, 3.11, 3.11, 3.11, 3.11]}, "next_atom_beyond_those_A": 3.8, "Voronoi_volume_A3": 17.6, "from_the_nearest_Mo_site_A": 0.04, "Bader_charge_e": -0.59}, "emptiest_Mo_site_before_it_was_emptied": {"height_A": 1.36, "neighbours_A": {"Mo": [2.69, 2.71, 2.71, 2.72, 2.73, 2.73, 2.77, 2.77, 3.13, 3.14, 3.14, 3.17, 3.17]}, "next_atom_beyond_those_A": 3.85, "Voronoi_volume_A3": 15.9}, "nearest_atom_to_that_site_now_A": 2.65, "Si_to_that_A": 2.69, "over_the_lowest_form_eV": {"r²SCAN": 0.35}}, {"form": "G", "Si": {"height_A": 2.62, "neighbours_A": {"Mo": [2.7, 2.72, 2.73, 2.73, 2.73, 2.74, 2.74, 2.74, 3.08, 3.09, 3.09, 3.1, 3.13]}, "next_atom_beyond_those_A": 4.42, "Voronoi_volume_A3": 15.8, "from_the_nearest_Mo_site_A": 0.02, "Bader_charge_e": -0.63}, "emptiest_Mo_site_before_it_was_emptied": {"height_A": 1.36, "neighbours_A": {"Mo": [2.69, 2.71, 2.71, 2.72, 2.73, 2.73, 2.77, 2.77, 3.13, 3.14, 3.14, 3.17, 3.17]}, "next_atom_beyond_those_A": 3.85, "Voronoi_volume_A3": 15.9}, "nearest_atom_to_that_site_now_A": 2.55, "Si_to_that_A": 3.16, "over_the_lowest_form_eV": {"r²SCAN": 0.35}}, {"form": "H", "Si": {"height_A": 2.61, "neighbours_A": {"Mo": [2.71, 2.71, 2.72, 2.74, 2.74, 2.74, 2.83, 2.99, 2.99, 3.03, 3.17, 3.17, 3.22]}, "next_atom_beyond_those_A": 4.36, "Voronoi_volume_A3": 17.0, "from_the_nearest_Mo_site_A": 0.1, "Bader_charge_e": -0.57}, "emptiest_Mo_site_before_it_was_emptied": {"height_A": 2.61, "neighbours_A": {"Mo": [2.71, 2.71, 2.72, 2.73, 2.73, 2.73, 2.73, 2.76, 3.14, 3.14, 3.14, 3.14, 3.15, 3.19]}, "next_atom_beyond_those_A": 4.44, "Voronoi_volume_A3": 15.6}, "nearest_atom_to_that_site_now_A": 2.62, "Si_to_that_A": 2.63, "over_the_lowest_form_eV": {"r²SCAN": 0.63}}], "lowest_form_over_the_lowest_state_of_Si_here_eV": {"r²SCAN": 2.52, "PBEsol": 2.52, "RPBE": 2.29}, "main_hops": [{"hop": 1, "between_forms": ["B", "A"], "atoms_that_move_A": [["Si", 2.39]], "Si_at_the_top": {"height_A": 1.24, "neighbours_A": {"Mo": [2.57, 2.57, 2.63, 2.68, 2.68, 2.7]}, "next_atom_beyond_those_A": 2.97, "Voronoi_volume_A3": 18.6, "Bader_charge_e": -0.43}, "top_over_its_two_ends_eV": {"r²SCAN": [0.18, 0.24]}, "top_over_the_lowest_form_eV": {"r²SCAN": 0.24}}, {"hop": 2, "between_forms": ["D", "E"], "atoms_that_move_A": [["Si", 2.41]], "Si_at_the_top": {"height_A": 1.96, "neighbours_A": {"Mo": [2.6, 2.62, 2.62, 2.63, 2.63, 2.63]}, "next_atom_beyond_those_A": 3.3, "Voronoi_volume_A3": 18.8, "Bader_charge_e": -0.42}, "top_over_its_two_ends_eV": {"r²SCAN": [0.54, 0.45]}, "top_over_the_lowest_form_eV": {"r²SCAN": 0.79}}, {"hop": 3, "between_forms": ["B", "C"], "atoms_that_move_A": [["Mo", 2.43]], "Mo_at_the_top": {"height_A": 0.22, "neighbours_A": {"Mo": [2.59, 2.59, 2.74, 2.74, 2.78, 2.92, 3.17], "Si": [3.19]}, "next_atom_beyond_those_A": 3.27, "Voronoi_volume_A3": 19.4, "Bader_charge_e": 0.16}, "top_over_its_two_ends_eV": {"r²SCAN": [1.24, 1.17]}, "top_over_the_lowest_form_eV": {"r²SCAN": 1.3}}, {"hop": 4, "between_forms": ["A", "one that isn't listed"], "atoms_that_move_A": [["Mo", 2.43]], "Mo_at_the_top": {"height_A": 0.27, "neighbours_A": {"Mo": [2.6, 2.6, 2.76, 2.76, 2.82, 3.11], "Si": [2.86]}, "next_atom_beyond_those_A": 3.25, "Voronoi_volume_A3": 19.5, "Bader_charge_e": 0.2}, "top_over_the_lowest_form_eV": {"r²SCAN": 1.3}}, {"hop": 5, "between_forms": ["A", "one that isn't listed"], "atoms_that_move_A": [["Mo", 2.54]], "Mo_at_the_top": {"height_A": 2.07, "neighbours_A": {"Mo": [2.59, 2.65, 2.66, 2.71, 2.74], "Si": [2.69]}, "next_atom_beyond_those_A": 3.19, "Voronoi_volume_A3": 19.0, "Bader_charge_e": 0.16}, "top_over_the_lowest_form_eV": {"r²SCAN": 1.38}}, {"hop": 6, "between_forms": ["F", "C"], "atoms_that_move_A": [["Mo", 2.72]], "Mo_at_the_top": {"height_A": 1.32, "neighbours_A": {"Mo": [2.61, 2.64, 2.64, 2.78, 2.79, 2.85, 3.07, 3.07], "Si": [3.1]}, "next_atom_beyond_those_A": 3.55, "Voronoi_volume_A3": 19.0, "Bader_charge_e": 0.11}, "top_over_its_two_ends_eV": {"r²SCAN": [1.04, 1.26]}, "top_over_the_lowest_form_eV": {"r²SCAN": 1.39}}, {"hop": 7, "between_forms": ["E", "one that isn't listed"], "atoms_that_move_A": [["Mo", 2.61]], "Mo_at_the_top": {"height_A": 2.06, "neighbours_A": {"Mo": [2.63, 2.66, 2.66, 2.68, 2.69, 2.72]}, "next_atom_beyond_those_A": 3.13, "Voronoi_volume_A3": 18.8, "Bader_charge_e": 0.12}, "top_over_the_lowest_form_eV": {"r²SCAN": 1.41}}, {"hop": 8, "between_forms": ["G", "H"], "atoms_that_move_A": [["Mo", 2.61]], "Mo_at_the_top": {"height_A": 1.81, "neighbours_A": {"Mo": [2.61, 2.65, 2.69, 2.73, 2.76], "Si": [2.68]}, "next_atom_beyond_those_A": 3.07, "Voronoi_volume_A3": 18.9, "Bader_charge_e": 0.14}, "top_over_its_two_ends_eV": {"r²SCAN": [1.13, 0.86]}, "top_over_the_lowest_form_eV": {"r²SCAN": 1.48}}], "lowest_route_along_[1-10]": {"hops_in_a_repeat": 14, "repeat_A": {"[1-10]": 4.46, "[11-1]": 0.0}, "highest_hop": 8, "migration_barrier_eV": {"r²SCAN": 1.48, "PBEsol": 1.38, "RPBE": 1.33}}, "lowest_route_along_[11-1]": {"hops_in_a_repeat": 5, "repeat_A": {"[1-10]": 0.0, "[11-1]": 2.73}, "highest_hop": 6, "migration_barrier_eV": {"r²SCAN": 1.39, "PBEsol": 1.3, "RPBE": 1.25}}}, {"defect": "Si as an interstitial, or on a site beside an interstitial Mo atom", "searched": {"PET-MAD": {"starts": 117, "forms": 31, "paths": 282}, "r²SCAN": {"forms": 6, "paths": 5, "further_tops_looked_at": 10}}, "forms": [{"form": "A", "Si": {"height_A": 0.0, "neighbours_A": {"Mo": [2.25, 2.28, 2.29, 2.39, 2.4, 2.51, 2.93, 2.94, 2.95]}, "next_atom_beyond_those_A": 3.69, "Voronoi_volume_A3": 12.1, "from_the_nearest_Mo_site_A": 1.6, "Bader_charge_e": -0.26}, "over_the_lowest_form_eV": {"r²SCAN": 0.0}}, {"form": "B", "Si": {"height_A": 3.83, "neighbours_A": {"Mo": [2.25, 2.29, 2.29, 2.39, 2.4, 2.51]}, "next_atom_beyond_those_A": 2.93, "Voronoi_volume_A3": 12.2, "from_the_nearest_Mo_site_A": 1.46, "Bader_charge_e": -0.27}, "host_atoms_well_off_their_sites": 11, "over_the_lowest_form_eV": {"r²SCAN": 0.12}}, {"form": "C", "Si": {"height_A": 1.25, "neighbours_A": {"Mo": [2.25, 2.26, 2.32, 2.35, 2.46, 2.52]}, "next_atom_beyond_those_A": 2.91, "Voronoi_volume_A3": 12.2, "from_the_nearest_Mo_site_A": 1.49, "Bader_charge_e": -0.23}, "host_atoms_well_off_their_sites": 1, "over_the_lowest_form_eV": {"r²SCAN": 0.96}}], "lowest_form_over_the_lowest_state_of_Si_here_eV": {"r²SCAN": 3.61, "PBEsol": 3.68, "RPBE": 3.34}, "main_hops": [{"hop": 1, "between_forms": ["C", "C"], "atoms_that_move_A": [["Si", 1.54], ["Mo", 0.82], ["Mo", 0.82]], "Si_at_the_top": {"height_A": 0.67, "neighbours_A": {"Mo": [2.19, 2.26, 2.42, 2.43, 2.43, 2.54]}, "next_atom_beyond_those_A": 2.96, "Voronoi_volume_A3": 12.9, "Bader_charge_e": -0.11}, "top_over_its_two_ends_eV": {"r²SCAN": [0.35, 0.35]}, "top_over_the_lowest_form_eV": {"r²SCAN": 1.31}}, {"hop": 2, "between_forms": ["C", "A"], "atoms_that_move_A": [["Si", 2.0], ["Mo", 1.02]], "Si_at_the_top": {"height_A": 0.12, "neighbours_A": {"Mo": [2.21, 2.25]}, "next_atom_beyond_those_A": 2.48, "Voronoi_volume_A3": 13.4, "Bader_charge_e": -0.09}, "top_over_its_two_ends_eV": {"r²SCAN": [0.39, 1.35]}, "top_over_the_lowest_form_eV": {"r²SCAN": 1.35}}], "lowest_route_along_[1-10]": {"hops_in_a_repeat": 3, "repeat_A": {"[1-10]": 4.46, "[11-1]": 0.0}, "highest_hop": 1, "migration_barrier_eV": {"r²SCAN": 1.31, "PBEsol": 1.27, "RPBE": 1.24}}, "lowest_route_along_[11-1]": {"hops_in_a_repeat": 3, "repeat_A": {"[1-10]": 0.0, "[11-1]": 2.73}, "highest_hop": 2, "migration_barrier_eV": {"r²SCAN": 1.35, "PBEsol": 1.34, "RPBE": 1.32}}}], "result": {"in the perfect crystal": {"carried_in_r²SCAN_by": "Si in place of Mo, with one Mo vacancy", "activation_energy_eV": {"r²SCAN": 4.24, "PBEsol": 4.07, "RPBE": 3.79}}, "along [1-10]": {"carried_in_r²SCAN_by": "Si in place of Mo, with one Mo vacancy", "activation_energy_eV": {"r²SCAN": 4.0, "PBEsol": 3.9, "RPBE": 3.62}}, "along [11-1]": {"carried_in_r²SCAN_by": "Si in place of Mo, with one Mo vacancy", "activation_energy_eV": {"r²SCAN": 3.91, "PBEsol": 3.82, "RPBE": 3.54}}, "segregation_energy_eV_negative_if_bound": {"r²SCAN": -0.19, "PBEsol": -0.15, "RPBE": -0.18}, "easiest_top_over_the_lowest_state_in_the_perfect_crystal_eV": {"r²SCAN": 3.72, "PBEsol": 3.67, "RPBE": 3.36}, "easiest_direction_less_the_perfect_crystal_eV": {"r²SCAN": -0.33, "PBEsol": -0.26, "RPBE": -0.24}, "agreement": "The methods agree on the sign. In r²SCAN, PBEsol and RPBE the activation energy is lower along the boundary. They span 0.09 eV, or 27% of the largest.", "with_the_segregation_energy_counted": {"about": "That difference plus the segregation energy is the change in the activation energy of the flux of Si, while it's dilute and in equilibrium with the perfect crystal. A strongly bound one soon fills its sites, and then gains less.", "easiest_direction_less_the_perfect_crystal_eV": {"r²SCAN": -0.52, "PBEsol": -0.4, "RPBE": -0.42}, "agreement": "The methods agree on the sign. In r²SCAN, PBEsol and RPBE that flux has a lower activation energy along the boundary. They span 0.12 eV, or 23% of the largest."}, "log10_rates": {"about": "The common logarithm of (kT/h) exp(−E/kT), per second, with that activation energy as E. The prefactor is assumed, and entropies and correlation are left out, so it may be off by a few powers of ten.", "at_100_C": {"easiest direction": {"r²SCAN": -39.9, "PBEsol": -38.7, "RPBE": -34.9, "spread": 5.0}, "perfect crystal": {"r²SCAN": -44.4, "PBEsol": -42.1, "RPBE": -38.3, "spread": 6.1}}, "at_400_C": {"easiest direction": {"r²SCAN": -16.1, "PBEsol": -15.5, "RPBE": -13.4, "spread": 2.7}, "perfect crystal": {"r²SCAN": -18.6, "PBEsol": -17.3, "RPBE": -15.2, "spread": 3.4}}}}, "structures": {"of": "Si in place of Mo, with one Mo vacancy, at the boundary, relaxed in r²SCAN", "cell_A": [[8.9117, 0.0, 0.0], [4.4559, 8.186, 0.0], [0.0, 0.0, 25.8702]], "boundary_at_z_A": 12.94, "symbols": "Mo Mo Mo Mo Mo Mo Mo Mo Mo Mo Mo Mo Mo Mo Mo Mo Mo Mo Mo Mo Mo Mo Mo Mo Mo Mo Mo Mo Mo Mo Mo Mo Mo Mo Mo Mo Mo Mo Mo Mo Mo Mo Mo Mo Mo Mo Mo Mo Mo Mo Mo Mo Mo Mo Mo Mo Mo Mo Mo Mo Mo Mo Mo Mo Mo Mo Mo Mo Mo Mo Mo Mo Mo Mo Mo Mo Mo Mo Mo Mo Mo Mo Mo Mo Mo Mo Mo Mo Mo Mo Mo Mo Mo Mo Mo Mo Mo Mo Mo Mo Mo Mo Mo Mo Mo Mo Mo Mo Mo Mo Mo Mo Mo Mo Mo Mo Mo Mo Si", "lowest_form_A": [[2.23, 0.47, 0.0], [0.0, 2.27, 1.36], [0.0, 2.27, 24.51], [6.68, 0.47, 0.0], [4.46, 2.27, 1.36], [4.46, 2.27, 24.51], [6.68, 3.2, 0.0], [4.46, 5.0, 1.36], [4.46, 5.0, 24.51], [6.68, 5.92, 0.0], [4.46, 7.73, 1.36], [4.46, 7.73, 24.51], [11.14, 3.2, 0.0], [8.91, 5.0, 1.36], [8.91, 5.0, 24.51], [11.14, 5.92, 0.0], [8.91, 7.73, 1.36], [8.91, 7.73, 24.51], [2.23, 1.38, 2.62], [-0.0, 0.46, 3.91], [2.23, 2.28, 5.2], [-0.0, 1.37, 6.48], [2.23, 0.48, 7.77], [-0.0, 2.27, 9.11], [2.23, 1.37, 10.34], [2.21, 2.27, 12.92], [-0.01, 0.46, 14.18], [2.21, 1.35, 15.53], [-0.0, 2.27, 16.79], [2.22, 0.46, 18.09], [-0.0, 1.36, 19.38], [2.22, 2.27, 20.68], [-0.0, 0.44, 21.96], [2.23, 1.37, 23.25], [6.68, 1.38, 2.62], [4.45, 0.45, 3.91], [6.68, 2.28, 5.2], [4.45, 1.38, 6.5], [6.68, 0.48, 7.78], [4.45, 2.3, 9.06], [6.68, 1.37, 10.33], [4.45, 0.51, 11.59], [6.68, 2.27, 12.91], [4.45, 0.42, 14.28], [6.69, 1.35, 15.53], [4.45, 2.27, 16.8], [6.68, 0.46, 18.09], [4.45, 1.36, 19.38], [6.68, 2.27, 20.68], [4.45, 0.45, 21.96], [6.68, 1.37, 23.25], [6.68, 4.1, 2.62], [4.45, 3.18, 3.91], [6.68, 5.01, 5.2], [4.45, 4.11, 6.5], [6.69, 3.2, 7.78], [4.45, 5.02, 9.07], [6.65, 4.12, 10.35], [4.45, 3.27, 11.57], [6.66, 4.99, 12.94], [4.45, 3.15, 14.26], [6.68, 4.09, 15.52], [4.45, 5.0, 16.77], [6.68, 3.19, 18.09], [4.45, 4.09, 19.38], [6.68, 5.0, 20.68], [4.45, 3.17, 21.96], [6.68, 4.1, 23.25], [6.68, 6.83, 2.62], [4.45, 5.91, 3.91], [6.68, 7.74, 5.2], [4.45, 6.84, 6.48], [6.69, 5.93, 7.78], [4.45, 7.72, 9.04], [6.62, 6.83, 10.39], [6.67, 7.71, 12.9], [4.45, 5.89, 14.16], [6.66, 6.81, 15.52], [4.45, 7.73, 16.78], [6.68, 5.92, 18.08], [4.45, 6.82, 19.38], [6.68, 7.72, 20.68], [4.45, 5.9, 21.96], [6.68, 6.83, 23.25], [11.14, 4.1, 2.62], [8.91, 3.18, 3.91], [11.14, 5.01, 5.2], [8.91, 4.09, 6.5], [11.13, 3.21, 7.78], [8.91, 5.04, 9.08], [11.17, 4.11, 10.35], [8.91, 3.18, 11.59], [11.15, 4.99, 12.94], [8.91, 3.22, 14.29], [11.14, 4.09, 15.52], [8.91, 5.01, 16.82], [11.14, 3.19, 18.09], [8.91, 4.09, 19.38], [11.14, 5.0, 20.68], [8.91, 3.17, 21.96], [11.14, 4.1, 23.25], [11.14, 6.83, 2.62], [8.91, 5.91, 3.92], [11.14, 7.74, 5.2], [8.91, 6.83, 6.5], [11.13, 5.93, 7.78], [8.91, 7.74, 9.08], [11.19, 6.83, 10.39], [8.91, 5.92, 11.57], [11.14, 7.71, 12.9], [8.9, 5.92, 14.27], [11.15, 6.81, 15.52], [8.91, 7.73, 16.81], [11.14, 5.91, 18.08], [8.91, 6.82, 19.39], [11.14, 7.72, 20.68], [8.91, 5.9, 21.96], [11.14, 6.83, 23.25], [-0.0, 0.33, 11.53]], "top_of_the_easiest_route_A": [[2.23, 0.47, 0.0], [0.0, 2.27, 1.36], [0.0, 2.27, 24.51], [6.68, 0.47, 0.0], [4.46, 2.27, 1.36], [4.46, 2.27, 24.51], [6.68, 3.2, 0.0], [4.46, 5.0, 1.36], [4.46, 5.0, 24.51], [6.68, 5.92, 0.0], [4.46, 7.73, 1.36], [4.46, 7.73, 24.51], [11.14, 3.2, 0.0], [8.91, 5.0, 1.36], [8.91, 5.0, 24.51], [11.14, 5.92, 0.0], [8.91, 7.73, 1.36], [8.91, 7.73, 24.51], [2.23, 1.39, 2.62], [-0.0, 0.47, 3.91], [2.22, 2.3, 5.2], [-0.0, 1.41, 6.49], [2.23, 0.52, 7.79], [-0.0, 2.33, 9.11], [2.21, 1.43, 10.34], [2.25, 2.3, 12.88], [2.26, 1.3, 15.55], [-0.0, 2.2, 16.86], [2.23, 0.41, 18.1], [-0.0, 1.33, 19.39], [2.22, 2.24, 20.68], [-0.0, 0.42, 21.96], [2.23, 1.36, 23.25], [6.68, 1.39, 2.62], [4.46, 0.47, 3.91], [6.68, 2.31, 5.2], [4.45, 1.41, 6.49], [6.68, 0.52, 7.79], [4.45, 2.35, 9.06], [6.69, 1.43, 10.34], [4.45, 0.52, 11.58], [6.66, 2.3, 12.89], [4.45, 0.35, 14.24], [6.64, 1.3, 15.55], [4.45, 2.22, 16.82], [6.68, 0.41, 18.1], [4.45, 1.32, 19.39], [6.68, 2.24, 20.68], [4.45, 0.42, 21.96], [6.69, 1.36, 23.25], [6.68, 4.11, 2.62], [4.45, 3.2, 3.91], [6.68, 5.04, 5.2], [4.45, 4.14, 6.49], [6.69, 3.25, 7.78], [4.45, 5.07, 9.06], [6.68, 4.17, 10.34], [4.45, 3.27, 11.59], [6.66, 5.01, 12.97], [4.45, 3.14, 14.29], [6.7, 4.01, 15.53], [4.45, 4.96, 16.82], [6.67, 3.14, 18.1], [4.45, 4.06, 19.38], [6.68, 4.98, 20.68], [4.45, 3.16, 21.96], [6.68, 4.09, 23.25], [6.68, 6.84, 2.62], [4.45, 5.93, 3.91], [6.68, 7.76, 5.2], [4.45, 6.87, 6.49], [6.69, 5.97, 7.78], [4.45, 7.8, 9.06], [6.64, 6.9, 10.38], [4.45, 6.0, 11.58], [6.58, 7.74, 12.98], [4.45, 5.83, 14.32], [6.66, 6.76, 15.53], [4.45, 7.71, 16.75], [6.68, 5.87, 18.09], [4.45, 6.79, 19.37], [6.68, 7.7, 20.68], [4.45, 5.88, 21.96], [6.68, 6.82, 23.25], [11.14, 4.11, 2.62], [8.91, 3.2, 3.91], [11.14, 5.04, 5.2], [8.91, 4.13, 6.5], [11.13, 3.25, 7.78], [8.91, 5.11, 9.08], [11.13, 4.17, 10.34], [8.91, 3.35, 11.62], [11.15, 5.01, 12.97], [8.91, 2.28, 14.26], [11.11, 4.01, 15.53], [8.91, 4.92, 16.77], [11.14, 3.14, 18.1], [8.91, 4.06, 19.39], [11.14, 4.98, 20.68], [8.91, 3.16, 21.96], [11.14, 4.09, 23.25], [11.14, 6.84, 2.62], [8.91, 5.92, 3.91], [11.14, 7.76, 5.2], [8.91, 6.87, 6.49], [11.13, 5.97, 7.78], [8.91, 7.8, 9.07], [11.17, 6.9, 10.38], [8.91, 6.05, 11.62], [11.23, 7.74, 12.98], [8.91, 5.83, 14.28], [11.16, 6.76, 15.53], [8.91, 7.67, 16.81], [11.14, 5.87, 18.09], [8.91, 6.77, 19.38], [11.14, 7.7, 20.68], [8.91, 5.88, 21.96], [11.14, 6.82, 23.25], [-0.01, 0.61, 11.65]]}, "notes_on_the_results": {"doubts": ["For Si as an interstitial, or on a site beside an interstitial Mo atom, at the boundary: at its highest point along [1-10] the two sides have sheared by 0.4 Å, which one defect couldn't do to a wide boundary, so that barrier may depend on the cell's width.", "For Si as an interstitial, or on a site beside an interstitial Mo atom, at the boundary: at its highest point along [11-1] the two sides have sheared by 0.5 Å, which one defect couldn't do to a wide boundary, so that barrier may depend on the cell's width."]}, "run_times": ["search for forms and paths on the learned potential PET-MAD, 23 runs (119 to 129 atoms): 2 to 3,195 s each on 8 vCPUs (AMD EPYC, Intel Xeon).", "search for forms and paths on the learned potential PET-MAD, 2 runs (119 to 121 atoms): 486 to 1,377 s each on 16 vCPUs (AMD EPYC, Intel Xeon).", "r²SCAN relaxations of forms, paths and saddles in the DFT code, 48 runs (119 to 128 atoms): 261 to 5,813 s each on 8 vCPUs (AMD EPYC, Intel Xeon).", "r²SCAN single point, with a search for lower electronic states, in the DFT code, 27 runs (119 to 128 atoms): 33 to 51 s each on one H100.", "PBEsol stresses of the perfect crystal, for its lattice, in the DFT code (1 atoms): 5 s on 16 vCPUs (AMD EPYC).", "PBEsol single point, with a search for lower electronic states, in the DFT code, 10 runs (119 to 128 atoms): 18 to 40 s each on one H100.", "RPBE stresses of the perfect crystal, for its lattice, in the DFT code (1 atoms): 4 s on 16 vCPUs (AMD EPYC).", "RPBE single point, with a search for lower electronic states, in the DFT code, 10 runs (119 to 128 atoms): 15 to 37 s each on one H100.", "r²SCAN single point, with a search for lower electronic states, in the DFT code (120 atoms): 39 s on one H200.", "PBEsol single point, with a search for lower electronic states, in the DFT code (120 atoms): 22 s on one H200.", "RPBE single point, with a search for lower electronic states, in the DFT code (120 atoms): 23 s on one H200.", "r²SCAN single point, with a search for lower electronic states, in the DFT code (128 atoms): 265 s on 16 vCPUs (AMD EPYC).", "PBEsol single point, with a search for lower electronic states, in the DFT code (128 atoms): 143 s on 16 vCPUs (AMD EPYC).", "RPBE single point, with a search for lower electronic states, in the DFT code (128 atoms): 108 s on 16 vCPUs (AMD EPYC)."]}